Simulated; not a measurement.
{"formula": "Li2La3CmSb2O12", "space_group": "P1", "property": "orbital make-up of the electronic states", "method": {"name": "r²SCAN, with Löwdin's projections of the states", "program": "our DFT code", "known_error": "In our tests on 61 crystals, our DFT code and VASP agreed within 0.05 eV on a centre and 1 point on a share nine times in ten, but another choice of orbitals often changes a share by 10 to 60% of itself, and typically moves a centre by 0.1 eV, or by 0.3 for an early metal's d and 0.7 for a metal's p."}, "notes": ["Our DFT code projects the states on free atoms' orbitals, made orthogonal by Löwdin's method, and our own script averages over energy, so counts and shares are approximate.", "A shell's centre is the mean energy of the middle 80% of its filled states, over all its element's atoms, and its marks are the means around their 10% and 90% points. Its count includes its share of the bonds, so a formally empty shell has one too.", "What a shell has below the lowest energy that is counted, as in the 2s bands of N, O and F, is left out, so its count can be short.", "Energies are from the valence-band top, and states are counted down to −12 eV, or −17 for Sb 5s. A shell may have gaps between its marks, so its centre is a mean and needn't be a level. Weight in a distant band can pull a mark far out, and the centre too.", "In reality the 5f states of Cm are much changed by spin–orbit coupling and by correlation, which are left out, so their figures are only a rough guide.", "The shares of the highest filled and the lowest empty state are means over any states that are degenerate with them. Those within 0.3 eV can differ, since a flatter band nearby can outweigh that state.", "The rest of the states lies in shells that aren't named, such as most elements' outer s, or in no orbital, as between the atoms. Most metals' empty p shells aren't projected on, so their neighbours' counts and shares take in part of that weight.", "The d shells of La and Cm are wide enough to take in part of the neighbours' states, so their weight in the filled states can be too high.", "The f shell of La is empty in the free atom, so its count is mixed in from other states, and its weight in the filled states depends much on the projection.", "r²SCAN puts the empty f levels of La too low, so their share of the lowest empty states can be too high.", "These states are calculated without spin–orbit coupling, which would split Sb 5p.", "The remaining notes are on the crystal's structure and ground state.", "Nearly all the compounds of Cm from which the hull is built are copies of like elements' compounds, so a missing competing phase is likelier than usual.", "The gap in r²SCAN is typically 20 to 30% too narrow, by our tests.", "With spin–orbit coupling a gap in r²SCAN is usually too narrow, so it needn't be nearer the real one than the gap without.", "r²SCAN can choose the wrong magnetic order, or give one to a crystal that really has none."], "caution": "The crystal's structure or ground state is in some doubt; see the notes after the results.", "structure": {"cell": {"a": 5.59, "b": 5.75, "c": 7.955, "alpha": 90.01, "beta": 90.41, "gamma": 90.24}, "sites": [["Li", "1a", 0, 0, 0], ["Li", "1a", 0.49, 0.4997, 0.507], ["La", "1a", 0.0062, 0.5514, 0.2531], ["La", "1a", 0.4838, 0.0487, 0.2531], ["La", "1a", 0.9818, 0.4528, 0.7553], ["Cm", "1a", 0.5106, 0.9452, 0.7509], ["Sb", "1a", -0.0026, 0.003, 0.5063], ["Sb", "1a", 0.4915, 0.5014, 1.0015], ["O", "1a", 0.1009, 0.0306, 0.7447], ["O", "1a", 0.1855, 0.2881, 0.4541], ["O", "1a", 0.204, 0.31, 0.0474], ["O", "1a", 0.281, 0.8084, 0.4594], ["O", "1a", 0.3003, 0.7844, 0.0534], ["O", "1a", 0.4033, 0.5383, 0.7615], ["O", "1a", 0.584, 0.4728, 0.2423], ["O", "1a", 0.6777, 0.2156, 0.9486], ["O", "1a", 0.7103, 0.1932, 0.556], ["O", "1a", 0.7752, 0.7, 0.9568], ["O", "1a", 0.8006, 0.7226, 0.5573], ["O", "1a", 0.9054, 0.9761, 0.2652]], "relaxed_in": "r²SCAN", "starting_structure": "a guess, made by putting other elements into another crystal's structure, with its cell estimated from like compounds, by learned potentials and a fit to DFT's volumes"}, "values": {"filled_shells": {"La 5d": {"electrons_per_atom": 1.1, "centre_eV": -2.61, "lower_mark_eV": -4.6, "upper_mark_eV": -1.2}, "La 4f": {"electrons_per_atom": 0.2, "centre_eV": -1.76, "lower_mark_eV": -4.0, "upper_mark_eV": -0.7}, "Cm 6d": {"electrons_per_atom": 1.1, "centre_eV": -2.65, "lower_mark_eV": -4.7, "upper_mark_eV": -1.1}, "Cm 5f": {"electrons_per_atom": 7.1, "centre_eV": -0.67, "lower_mark_eV": -1.9, "upper_mark_eV": -0.1}, "Sb 5s": {"electrons_per_atom": 0.7, "centre_eV": -7.56, "lower_mark_eV": -8.9, "upper_mark_eV": -7.1}, "Sb 5p": {"electrons_per_atom": 1.0, "centre_eV": -4.42, "lower_mark_eV": -4.8, "upper_mark_eV": -3.5}, "O 2p": {"electrons_per_atom": 4.9, "centre_eV": -2.1, "lower_mark_eV": -4.6, "upper_mark_eV": -0.8}}, "shares_within_0.3_eV_of_the_valence_band_top_percent": {"Cm 5f": 61, "O 2p": 35, "Cm 6d": 1, "La 5d": 1, "the rest": 2}, "shares_within_0.3_eV_of_the_conduction_band_bottom_percent": {"Cm 5f": 85, "La 4f": 3, "O 2p": 3, "Sb 5s": 3, "La 5d": 2, "the rest": 4}, "shares_of_the_highest_filled_state_percent": {"Cm 5f": 54, "O 2p": 42, "La 5d": 1, "Cm 6d": 1, "La 4f": 1, "the rest": 2}, "shares_of_the_lowest_empty_state_percent": {"Cm 5f": 24, "O 2p": 17, "Sb 5s": 16, "La 4f": 5, "the rest": 38}, "other_spins_edge_below_the_valence_band_top_eV": 0.52, "other_spins_edge_above_the_conduction_band_bottom_eV": 0.06, "top_and_bottom_have_opposite_spins": true}, "ground_state": {"method": "r²SCAN", "program": "our DFT code", "energy_above_hull_meV_per_atom": 3, "magnetic_order": "ferromagnetic", "kind_of_order_is_decided_in_this_method": false}, "notes_on_the_results": {"notes": ["The remaining notes are on the crystal's structure and ground state.", "The magnetic order is undecided, since the lowest states are too close to rank with confidence.", "The gap depends on the order: in r²SCAN and on the same k-points, another state, with opposed spins and no net moment, has a gap that is 0.07 eV wider."]}, "run_times": {"this_property": ["Our DFT code, r²SCAN single point with density of states (20 atoms, 100 k-points, 700-point k-mesh for the density of states, spin-polarised): 8.8 min on 16 vCPUs (Intel Xeon)."]}}